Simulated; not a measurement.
{"material": "Fd-3m MgSc₂S₄(110) on R-3c LaAlO₃(11-20)", "family": "junctions of semiconductors and insulators", "design": {"substrate": "LaAlO3", "film": "MgSc2S4", "fit": 1}, "method": "One abrupt interface between two stoichiometric slabs in vacuum, at 0 K, with the film strained to the substrate. Indices are on the axes of each space group's standard setting. Each crystal was relaxed beforehand in r²SCAN+rVV10 in VASP. The learned potential PET-MAD ranked its faces and endings, and with D3 chose the arrangement, and but for magnetic metals and some other magnets set the film's thinning and inner displacements and each slab's far face, which DFT holds as they are. r²SCAN+rVV10 in our DFT code (PAW, 480 eV, dipole correction) relaxed up to 6 Å on each side of the interface, and the same atoms of each slab alone, for up to three pairs of endings. The values are those of the pair with the highest work of separation less the cost of its two cuts, which is the potential's less what the bare slabs gain in DFT. Band edges are those of the unstrained bulk crystals in HSE06, plus any spin–orbit shift from r²SCAN in VASP, lined up by the atoms' potentials in each slab's middle, and followed to the interface along any field there.", "check_against_measurements": {"summary": "The valence offsets were compared with published measurements on 103 pairs, whatever face was measured, and the conduction offsets on 40, many of them derived from measured gaps. They were 0.91 and 0.93 eV off (root mean square). Half of the valence offsets were within 0.38 eV, but 19 missed by over 1 eV, and the worst by 3.9 eV. Sorted afterwards, those with a face that is said to be made neutral by a partly filled plane, or with a warning of a field, did no better than predicting no change, and those with a gap of over 6 eV were about 1.2 eV off. The work and the dipole are unchecked. About a fifth of the library was added after this comparison: most of its magnets, ordered alloys and semimetals, every crystal of over 24 atoms, and those with Pr, Nd or a noble gas.", "properties": {"valence offset": {"bar": "missed, with a mean error in a change of 0.92 eV, against a bar of 0.35 and 1.76 for predicting no change", "least_change_taken_as_resolved": "0.95 eV"}, "conduction offset": {"bar": "missed, with a mean error in a change of 0.70 eV, against a bar of 0.35 and 1.42 for predicting no change", "least_change_taken_as_resolved": "0.95 eV"}}}, "known_limit": "Our DFT code often warns that a k-mesh, which is shifted off Γ, lacks the crystal's symmetry. For 107 bulk crystals with that warning, the HSE06 gaps were within 0.1 eV of VASP's. Its effect on the slabs is untested.", "warnings": ["Nothing tests how far the two crystals would react in time, or whether this interface could be grown. Other faces, endings or oxygen contents can give very different values."], "caution": "Some of these results are doubtful; see the notes after them.", "substrate": {"formula": "LaAlO3", "space_group": "R-3c", "lattice_lengths_A": [5.35, 5.35, 13.066], "face": "(11-20)", "cells_in_the_ending": 1, "outer_planes_before_relaxing": "O₂, La₂Al₂O at 1.2 Å, O at 1.4 Å, O₄ at 2.6 Å (the cut goes through a plane of O₄, and leaves it partly filled, with O₂)", "on_the_relaxed_bare_face": "each element's outermost atom lies at a depth of 0.0 Å for O, 0.9 Å for La and 1.1 Å for Al", "hse06_gap_eV": 5.24, "r2scan_rvv10_gap_without_spin_orbit_coupling_eV": 4.34, "spin_orbit_coupling_included": true, "bare_ionisation_energy_eV": 7.54, "bare_electron_affinity_eV": 2.3}, "film": {"formula": "MgSc2S4", "space_group": "Fd-3m", "lattice_lengths_A": [10.634, 10.634, 10.634], "face": "(110)", "cells_in_the_ending": 1, "outer_planes_before_relaxing": "ScS₂, Mg₂Sc₂S₄ at 2.0 Å (the cut goes through a plane of Sc₂S₄, and leaves it partly filled, with ScS₂)", "on_the_relaxed_bare_face": "each element's outermost atom lies at a depth of 0.0 Å for S, 0.4 Å for Sc and 1.5 Å for Mg", "note": "The lattice lengths are the unstrained crystal's, and the bare levels the strained film's.", "hse06_gap_eV": 2.61, "r2scan_rvv10_gap_without_spin_orbit_coupling_eV": 1.96, "spin_orbit_coupling_included": false, "bare_ionisation_energy_eV": 6.51, "bare_electron_affinity_eV": 3.9}, "fit": "1 cell of MgSc₂S₄(110) on 2 of LaAlO₃(11-20), with [1-10] along [2-201], in 80.7 Å² and 210 atoms; the film is strained by +0.6% and +0.3% in the plane and −0.3% along its normal", "values": {"valence_offset_eV": 1.7, "conduction_offset_eV": -0.94, "work_of_separation_J_per_m2": 1.3, "shortest_distance_across_A": 1.9, "interface_dipole_eV": 0.66, "alignment": "straddling (type I), with the lower conduction edge in MgSc₂S₄ and the higher valence edge in MgSc₂S₄"}, "standard_errors": {}, "definitions": {"valence_offset_eV": "The film's valence edge less the substrate's.", "conduction_offset_eV": "The film's conduction edge less the substrate's.", "work_of_separation_J_per_m2": "The energy to part the interface into two relaxed slabs, with the film still strained.", "shortest_distance_across_A": "The shortest distance between an atom of the substrate and one of the film.", "interface_dipole_eV": "How far joining raises the film's levels against the substrate's, from where a common vacuum level puts them."}, "search": ["the learned potential PET-MAD, with D3's dispersion, relaxed 32 placings of 3 pairs of endings, and has a work of separation of 1.49 J/m² for this one", "LaAlO₃ ends, before relaxing and in one cell of its face, in O₂, La₂Al₂O at 1.2 Å, O at 1.4 Å, O₄ at 2.6 Å (the cut goes through a plane of O₄, and leaves it partly filled, with O₂)", "MgSc₂S₄ ends, before relaxing and in one cell of its face, in ScS₂, Mg₂Sc₂S₄ at 2.0 Å (the cut goes through a plane of Sc₂S₄, and leaves it partly filled, with ScS₂)"], "other_endings": ["in the same DFT with LaAlO₃ ending in O₂, La₂Al₂O at 1.4 Å, O at 1.6 Å, O₄ at 2.8 Å (the cut goes through a plane of O₄, and leaves it partly filled, with O₂), which ranks 0.09 J/m² behind: valence offset +1.63 eV, conduction offset −1.00 eV, dipole +0.50 eV and work of separation 1.32 J/m², with a bare ionisation energy of 7.64 eV for LaAlO₃ and Sc–O nearest across (its joined cell's furthest atom, of Sc, moved 0.96 Å; less sure, for a rearranged bare slab)", "in the same DFT with LaAlO₃ ending in O₂, La₂Al₂O at 1.4 Å, O at 1.6 Å, O₄ at 2.8 Å (the cut goes through a plane of O₄, and leaves it partly filled, with O₂), which ranks 0.60 J/m² behind: valence offset +0.78 eV, conduction offset −1.86 eV, dipole −0.15 eV and work of separation 0.85 J/m², with a bare ionisation energy of 7.44 eV for LaAlO₃ and Sc–O nearest across (its joined cell's furthest atom, of Mg, moved 1.45 Å; less sure, for a rearranged joined cell and a rearranged bare slab)"], "bonding": "shortest distance across 1.90 Å (Sc–O, the film's atom first); contacts within 1.17 times their covalent radii and 0.7 Å of both atoms' shortest: Sc–O 2.5 per nm² at 1.90–2.02 Å, Mg–O 2.5 per nm² at 2.00–2.02 Å, S–Al 2.5 per nm² at 2.45–2.48 Å, S–La 6.2 per nm² at 3.10–3.33 Å", "structure": {"cell_A": [[-0.02, 7.558, 0.0], [-10.679, 0.0, 0.0], [0.0, 0.0, 51.2]], "symbols": "O O O La La Al Al O O O O O O La La Al Al O O O O O O La La Al Al O O O O O O La La Al Al O O O O O O La La Al Al O O O O O O La La Al Al O O O O O O La La Al Al O O O O O O La La Al Al O O O O O O La La Al Al O O O O O O La La Al Al O O O O O O La La Al Al O O O O O O La La Al Al O O O O O O La La Al Al O O O O O O La La Al Al O O O S Sc S Mg Mg Sc Sc S S S S S S Sc Sc S S Mg Mg Sc Sc S S S S S S Sc Sc S S Mg Mg Sc Sc S S S S S S Sc Sc S S Mg Mg Sc Sc S S S S S S Sc Sc S S Mg Mg Sc Sc S S S S S Sc S", "substrate_atoms": 140, "positions_from_the_learned_potential_A": [[-3.68, 3.76, 6.79], [-1.68, 0.02, 6.8], [-10.69, 5.67, 7.7], [-2.69, 5.67, 7.72], [-2.68, 1.89, 7.76], [-0.23, 7.54, 7.89], [-10.48, 3.8, 7.88], [-10.68, 1.89, 7.82], [-1.45, 3.82, 8.9], [-3.92, 7.51, 8.9], [-1.21, 7.5, 9.4], [-4.16, 3.83, 9.39], [-2.67, 1.89, 10.38], [-10.68, 1.89, 10.49], [-10.69, 5.67, 10.51], [-2.68, 3.77, 10.48], [-2.67, 0.01, 10.48], [-2.69, 5.67, 10.57], [-4.12, 0.08, 11.7], [-1.23, 3.7, 11.7], [-3.88, 3.69, 11.96], [-1.47, 0.09, 11.96], [-0.02, 5.67, 13.01], [-2.68, 5.67, 13.16], [-2.67, 1.89, 13.16], [-0.02, 7.56, 13.16], [-0.01, 3.78, 13.16], [-0.01, 1.89, 13.31], [-1.42, 3.89, 14.42], [-3.95, 7.45, 14.42], [-1.28, 7.45, 14.57], [-4.09, 3.89, 14.57], [-2.67, 1.89, 15.68], [-0.01, 1.89, 15.83], [-0.02, 5.67, 15.83], [-2.68, 3.78, 15.83], [-2.69, 7.56, 15.83], [-2.68, 5.67, 15.99], [-4.08, 0.11, 17.1], [-1.27, 3.67, 17.1], [-3.94, 3.67, 17.25], [-1.41, 0.11, 17.25], [-0.02, 5.67, 18.36], [-2.68, 5.67, 18.51], [-2.67, 1.89, 18.51], [-0.02, 7.56, 18.51], [-0.01, 3.78, 18.51], [-0.01, 1.89, 18.66], [-1.46, 3.87, 19.72], [-3.88, 7.47, 19.67], [-1.25, 7.48, 19.95], [-4.12, 3.85, 19.96], [-2.66, 1.9, 21.09], [-10.66, 1.86, 21.18], [-10.69, 5.69, 21.18], [-2.67, 3.78, 21.16], [-2.72, 7.55, 21.15], [-2.69, 5.67, 21.28], [-4.25, 0.1, 22.17], [-1.23, 3.72, 22.35], [-3.85, 3.73, 22.74], [-1.48, 0.03, 22.66], [-0.02, 5.62, 23.74], [-2.57, 5.61, 23.83], [-2.6, 1.88, 23.8], [-5.27, 0.03, 23.7], [-0.13, 3.74, 23.79], [-5.32, 1.94, 23.88], [-1.51, 3.71, 25.07], [-3.72, 7.53, 24.58], [-9.02, 3.76, 6.79], [-7.02, 0.02, 6.8], [-5.35, 5.67, 7.7], [-8.03, 5.67, 7.72], [-8.02, 1.89, 7.76], [-5.57, 7.54, 7.89], [-5.14, 3.8, 7.88], [-5.34, 1.89, 7.82], [-6.79, 3.82, 8.9], [-9.26, 7.51, 8.9], [-6.55, 7.5, 9.4], [-9.5, 3.83, 9.39], [-8.01, 1.89, 10.38], [-5.34, 1.89, 10.49], [-5.35, 5.67, 10.51], [-8.02, 3.77, 10.48], [-8.01, 0.01, 10.48], [-8.03, 5.67, 10.57], [-9.46, 0.08, 11.7], [-6.57, 3.7, 11.7], [-9.22, 3.69, 11.96], [-6.81, 0.09, 11.96], [-5.35, 5.67, 13.01], [-8.02, 5.67, 13.16], [-8.01, 1.89, 13.16], [-5.36, 7.56, 13.16], [-5.35, 3.78, 13.16], [-5.34, 1.89, 13.31], [-6.76, 3.89, 14.42], [-9.29, 7.45, 14.42], [-6.62, 7.45, 14.57], [-9.43, 3.89, 14.57], [-8.01, 1.89, 15.68], [-5.34, 1.89, 15.83], [-5.35, 5.67, 15.83], [-8.02, 3.78, 15.83], [-8.03, 7.56, 15.83], [-8.02, 5.67, 15.99], [-9.42, 0.11, 17.1], [-6.61, 3.67, 17.1], [-9.28, 3.67, 17.25], [-6.75, 0.11, 17.25], [-5.35, 5.67, 18.36], [-8.02, 5.67, 18.51], [-8.01, 1.89, 18.51], [-5.36, 7.56, 18.51], [-5.35, 3.78, 18.51], [-5.34, 1.89, 18.66], [-6.79, 3.87, 19.75], [-9.25, 7.46, 19.72], [-6.59, 7.48, 19.98], [-9.47, 3.87, 20.0], [-8.05, 1.9, 21.06], [-5.39, 1.92, 21.16], [-5.37, 5.66, 21.15], [-8.03, 3.78, 21.24], [-8.03, 0.01, 21.22], [-8.01, 5.67, 21.32], [-9.53, 0.01, 22.3], [-6.6, 3.71, 22.39], [-9.16, 3.73, 22.87], [-6.89, 0.11, 22.78], [-5.31, 5.67, 23.61], [-8.03, 5.7, 23.92], [-7.98, 1.89, 24.24], [-10.6, 0.01, 23.83], [-5.44, 3.79, 23.76], [-10.62, 1.91, 23.82], [-6.52, 3.97, 25.24], [-9.12, 7.51, 24.88], [-1.19, 7.26, 44.41], [-3.46, 7.25, 43.9], [-6.01, 7.24, 44.08], [-10.29, 7.24, 42.6], [-2.39, 3.46, 42.01], [-6.39, 5.54, 42.25], [-6.38, 1.39, 42.25], [-3.73, 1.53, 42.29], [-8.79, 1.64, 42.35], [-3.73, 5.39, 42.3], [-8.81, 5.28, 42.35], [-6.09, 7.24, 40.48], [-6.28, 3.46, 40.7], [-8.86, 3.46, 40.6], [-3.49, 7.23, 40.41], [-0.97, 7.24, 40.39], [-0.76, 3.46, 40.35], [-4.88, 3.45, 38.6], [-7.59, 7.25, 38.61], [-0.89, 1.57, 38.6], [-0.9, 5.35, 38.6], [-8.99, 5.24, 38.6], [-3.49, 5.46, 38.6], [-8.99, 1.69, 38.6], [-3.46, 1.45, 38.6], [-0.81, 3.46, 36.84], [-0.99, 7.24, 36.83], [-3.57, 7.24, 36.73], [-8.9, 3.46, 36.73], [-6.32, 3.46, 36.62], [-6.16, 7.24, 36.62], [-10.23, 7.23, 34.86], [-2.24, 3.47, 34.86], [-6.24, 5.35, 34.86], [-6.23, 1.57, 34.86], [-3.64, 1.46, 34.86], [-8.82, 1.68, 34.85], [-3.66, 5.47, 34.85], [-8.81, 5.23, 34.85], [-6.16, 7.24, 33.09], [-6.32, 3.47, 33.09], [-8.9, 3.46, 32.98], [-3.57, 7.24, 32.98], [-0.99, 7.24, 32.88], [-0.81, 3.46, 32.87], [-4.95, 3.48, 31.08], [-7.64, 7.25, 31.15], [-0.85, 1.56, 31.07], [-0.89, 5.37, 31.09], [-9.02, 5.25, 31.09], [-3.47, 5.42, 31.18], [-8.98, 1.73, 31.03], [-3.47, 1.5, 31.22], [-0.85, 3.47, 29.27], [-1.05, 7.24, 29.34], [-3.55, 7.26, 29.53], [-8.99, 3.57, 29.12], [-6.42, 3.56, 29.13], [-6.11, 6.99, 29.27], [-9.74, 7.31, 26.8], [-1.89, 3.52, 27.01], [-6.36, 4.99, 27.0], [-6.35, 1.39, 27.9], [-3.79, 1.82, 27.77], [-8.7, 1.85, 27.28], [-3.74, 5.15, 27.3], [-8.89, 5.09, 27.05], [-6.28, 7.34, 25.93], [-3.65, 7.39, 26.47], [-1.23, 0.03, 25.88]], "relaxed_positions_A": [[-3.68, 3.76, 6.79], [-1.68, 0.02, 6.8], [-10.69, 5.67, 7.7], [-2.69, 5.67, 7.72], [-2.68, 1.89, 7.76], [-0.23, 7.54, 7.89], [-10.48, 3.8, 7.88], [-10.68, 1.89, 7.82], [-1.45, 3.82, 8.9], [-3.92, 7.51, 8.9], [-1.21, 7.5, 9.4], [-4.16, 3.83, 9.39], [-2.67, 1.89, 10.38], [-10.68, 1.89, 10.49], [-10.69, 5.67, 10.51], [-2.68, 3.77, 10.48], [-2.67, 0.01, 10.48], [-2.69, 5.67, 10.57], [-4.12, 0.08, 11.7], [-1.23, 3.7, 11.7], [-3.88, 3.69, 11.96], [-1.47, 0.09, 11.96], [-0.02, 5.67, 13.01], [-2.68, 5.67, 13.16], [-2.67, 1.89, 13.16], [-0.02, 7.56, 13.16], [-0.01, 3.78, 13.16], [-0.01, 1.89, 13.31], [-1.42, 3.89, 14.42], [-3.95, 7.45, 14.42], [-1.28, 7.45, 14.57], [-4.09, 3.89, 14.57], [-2.67, 1.89, 15.68], [-0.01, 1.89, 15.83], [-0.02, 5.67, 15.83], [-2.68, 3.78, 15.83], [-2.69, 7.56, 15.83], [-2.68, 5.67, 15.99], [-4.08, 0.11, 17.1], [-1.27, 3.67, 17.1], [-3.94, 3.67, 17.25], [-1.41, 0.11, 17.25], [-0.02, 5.67, 18.36], [-2.68, 5.67, 18.51], [-2.67, 1.89, 18.51], [-0.02, 7.56, 18.51], [-0.01, 3.78, 18.51], [-0.01, 1.89, 18.66], [-1.46, 3.87, 19.73], [-3.88, 7.47, 19.68], [-1.24, 7.48, 19.96], [-4.12, 3.85, 19.97], [-2.66, 1.9, 21.1], [-10.65, 1.87, 21.19], [-10.68, 5.69, 21.19], [-2.66, 3.78, 21.17], [-2.71, 7.55, 21.15], [-2.69, 5.67, 21.29], [-4.23, 0.1, 22.2], [-1.22, 3.73, 22.36], [-3.84, 3.72, 22.77], [-1.47, 0.03, 22.67], [-0.02, 5.62, 23.76], [-2.56, 5.63, 23.83], [-2.59, 1.87, 23.82], [-5.26, 0.02, 23.72], [-0.13, 3.74, 23.82], [-5.33, 1.93, 23.9], [-1.53, 3.72, 25.1], [-3.72, 7.53, 24.62], [-9.02, 3.76, 6.79], [-7.02, 0.02, 6.8], [-5.35, 5.67, 7.7], [-8.03, 5.67, 7.72], [-8.02, 1.89, 7.76], [-5.57, 7.54, 7.89], [-5.14, 3.8, 7.88], [-5.34, 1.89, 7.82], [-6.79, 3.82, 8.9], [-9.26, 7.51, 8.9], [-6.55, 7.5, 9.4], [-9.5, 3.83, 9.39], [-8.01, 1.89, 10.38], [-5.34, 1.89, 10.49], [-5.35, 5.67, 10.51], [-8.02, 3.77, 10.48], [-8.01, 0.01, 10.48], [-8.03, 5.67, 10.57], [-9.46, 0.08, 11.7], [-6.57, 3.7, 11.7], [-9.22, 3.69, 11.96], [-6.81, 0.09, 11.96], [-5.35, 5.67, 13.01], [-8.02, 5.67, 13.16], [-8.01, 1.89, 13.16], [-5.36, 7.56, 13.16], [-5.35, 3.78, 13.16], [-5.34, 1.89, 13.31], [-6.76, 3.89, 14.42], [-9.29, 7.45, 14.42], [-6.62, 7.45, 14.57], [-9.43, 3.89, 14.57], [-8.01, 1.89, 15.68], [-5.34, 1.89, 15.83], [-5.35, 5.67, 15.83], [-8.02, 3.78, 15.83], [-8.03, 7.56, 15.83], [-8.02, 5.67, 15.99], [-9.42, 0.11, 17.1], [-6.61, 3.67, 17.1], [-9.28, 3.67, 17.25], [-6.75, 0.11, 17.25], [-5.35, 5.67, 18.36], [-8.02, 5.67, 18.51], [-8.01, 1.89, 18.51], [-5.36, 7.56, 18.51], [-5.35, 3.78, 18.51], [-5.34, 1.89, 18.66], [-6.8, 3.87, 19.75], [-9.24, 7.46, 19.73], [-6.58, 7.48, 19.99], [-9.47, 3.87, 20.01], [-8.04, 1.9, 21.08], [-5.39, 1.91, 21.17], [-5.36, 5.67, 21.17], [-8.02, 3.78, 21.25], [-8.03, 0.0, 21.23], [-8.02, 5.67, 21.34], [-9.53, 0.02, 22.32], [-6.59, 3.71, 22.41], [-9.15, 3.73, 22.91], [-6.88, 0.1, 22.79], [-5.3, 5.67, 23.63], [-8.01, 5.7, 23.95], [-7.96, 1.88, 24.21], [-10.59, 0.01, 23.85], [-5.43, 3.79, 23.77], [-10.64, 1.91, 23.84], [-6.5, 3.98, 25.27], [-9.12, 7.51, 24.89], [-1.24, 7.23, 44.49], [-3.5, 7.22, 43.99], [-6.06, 7.22, 44.17], [-10.34, 7.22, 42.68], [-2.44, 3.44, 42.1], [-6.44, 5.51, 42.33], [-6.43, 1.36, 42.33], [-3.77, 1.51, 42.38], [-8.84, 1.62, 42.44], [-3.78, 5.37, 42.39], [-8.85, 5.26, 42.44], [-6.14, 7.22, 40.56], [-6.32, 3.44, 40.79], [-8.91, 3.44, 40.69], [-3.54, 7.21, 40.5], [-1.02, 7.21, 40.47], [-0.81, 3.44, 40.44], [-4.93, 3.42, 38.69], [-7.63, 7.22, 38.69], [-0.94, 1.55, 38.69], [-0.94, 5.33, 38.69], [-9.04, 5.22, 38.69], [-3.53, 5.43, 38.69], [-9.04, 1.67, 38.69], [-3.51, 1.42, 38.69], [-0.85, 3.43, 36.92], [-1.04, 7.22, 36.92], [-3.62, 7.21, 36.81], [-8.95, 3.44, 36.82], [-6.36, 3.44, 36.71], [-6.2, 7.21, 36.71], [-10.28, 7.2, 34.94], [-2.29, 3.44, 34.94], [-6.29, 5.33, 34.94], [-6.27, 1.55, 34.94], [-3.69, 1.44, 34.94], [-8.86, 1.66, 34.94], [-3.71, 5.44, 34.94], [-8.86, 5.2, 34.94], [-6.2, 7.21, 33.17], [-6.37, 3.44, 33.17], [-8.95, 3.43, 33.06], [-3.62, 7.22, 33.07], [-1.04, 7.22, 32.96], [-0.85, 3.43, 32.96], [-5.0, 3.45, 31.15], [-7.71, 7.23, 31.25], [-0.9, 1.53, 31.15], [-0.93, 5.35, 31.16], [-9.06, 5.22, 31.16], [-3.52, 5.38, 31.28], [-9.02, 1.72, 31.1], [-3.52, 1.48, 31.3], [-0.89, 3.45, 29.33], [-1.12, 7.22, 29.43], [-3.62, 7.22, 29.63], [-9.03, 3.56, 29.16], [-6.46, 3.54, 29.19], [-6.18, 6.96, 29.36], [-9.73, 7.32, 26.81], [-1.91, 3.55, 27.06], [-6.37, 4.97, 27.03], [-6.37, 1.35, 27.97], [-3.84, 1.79, 27.86], [-8.7, 1.86, 27.3], [-3.77, 5.18, 27.44], [-8.91, 5.09, 27.1], [-6.28, 7.33, 25.98], [-3.64, 7.39, 26.51], [-1.23, 0.03, 25.91]], "largest_force_eV_per_A": 0.021}, "notes_on_the_results": {"warnings": ["LaAlO₃'s bare levels, and so the dipole, are those of its partly filled plane, and may be far from a real surface's. So may the line-up, where the crystals hardly bond.", "MgSc₂S₄'s bare levels, and so the dipole, are those of its partly filled plane, and may be far from a real surface's. So may the line-up, where the crystals hardly bond.", "Alone, the slab of MgSc₂S₄ has rearranged, moving an atom of Mg by 1.8 Å. Its bare levels are that slab's, and the work is measured against it."]}, "run_times": ["structure search with the learned potential PET-MAD and D3 (210 atoms): 837 s on 16 vCPUs (AMD EPYC).", "r²SCAN+rVV10 potentials and edges of a bulk crystal in our DFT code, 2 runs (10 to 14 atoms): 9 to 10 s each on 16 vCPUs (AMD EPYC, Intel Xeon).", "HSE06 band edges of a bulk crystal in our DFT code, 2 runs (10 to 14 atoms): 6 to 12 s each on 16 vCPUs (AMD EPYC).", "r²SCAN+rVV10 relaxation of a slab in our DFT code, 7 runs (70 to 210 atoms): 101 to 1,647 s each on 16 vCPUs (Intel Xeon).", "r²SCAN+rVV10 single point of a slab in our DFT code, 7 runs (70 to 210 atoms): 57 to 465 s each on 16 vCPUs (AMD EPYC, Intel Xeon)."]}